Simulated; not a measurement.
{"reaction": "CuI + CH4 → CuH(CH3)I", "what": "Oxidative addition in the gas: the metal inserts into the C–H bond of CH4.", "about": "One reaction of two uncharged molecules in the gas. The first is a precursor for atomic layer or chemical vapour deposition, a fragment of one or the product of its earlier exchanges, and the other a co-reactant, etchant, by-product or radical that it may meet. Such reactions run where doses overlap, and are only analogues of those on a surface. The reaction was listed by rule, so the same pair may react faster in another way, and its molecules may never have been made. Each is taken as a monomer, though some, such as BH3 and many of Al's, dimerise. Formulas show which atoms are joined, and no multiple bonds.", "method": {"program": "PySCF 2.15.1, in Gaussian basis sets with density fitting. Elements beyond Kr have scalar-relativistic core potentials, and lighter ones no relativity.", "search": "The learned potential OrbMol-v2 searched each molecule's shapes, conformers and spins. It sought the path from random guesses with the bonds half made, and by drawing the free molecules together, and followed each saddle down on both sides. Isomers of one complex are taken to interconvert freely.", "structures": "The lowest few forms of each molecule and the lowest path's saddles were relaxed in ωB97X-D3(BJ), in def2-TZVP with def2-SVP on C and H. So were that path's intermediates, and the reactants' complex and the deepest one where the potential binds them by over 34 kJ/mol, in one whole spin. That functional also gave the harmonic vibrations (by finite differences), the dipoles, the Mayer bond orders and the Hirshfeld charges, whose free atoms are spherical, spin-restricted Hartree–Fock ones.", "energies": "Single points on those structures in def2-TZVPD, with no counterpoise correction. ωB97M-V is the main method, and each molecule has the spin that is lowest in it. Open shells are unrestricted, and so is a singlet saddle, pair's complex or molecule with a partly filled d shell, where ωB97X-D3(BJ) finds that lower. Those states were tested for stability only in that functional, from which the others start. The d⁰ molecules of Cr, Ru and Os were tested too, unless a doubt says otherwise, but are taken as open shells only where all four functionals prefer that by 8 kJ/mol or more, since exact exchange favours it. Other singlet molecules are restricted and untested. r²SCAN has no exact exchange, and usually puts barriers too low. Spin–orbit coupling is left out, but for the levels of free O, OH and halogen atoms, which are from separate first-order PBE0 runs in our DFT code.", "CCSD(T)": "On restricted Hartree–Fock orbitals with a frozen core, in def2-TZVPP, plus MP2's change on going to def2-QZVPP. It isn't extrapolated to a complete basis. Transition metals' outer s and p shells, and the d shells of Ga to Br and In to I, are correlated in these valence bases with no counterpoise correction, which overbinds their saddles and complexes (by up to 26 kJ/mol, or 39%, in a few tests in MP2).", "thermal_terms": "Ideal gases at 1 bar, of rigid rotors with unscaled harmonic vibrations, each in one conformer. The entropy of modes under about 100 cm⁻¹ is damped by Grimme's formula. All the methods share these terms.", "rates": "Transition-state theory from the free reactants over each saddle, with Eckart's tunnelling. That is in series with their meeting, as hard spheres 5 Å across, and with the products' parting, by detailed balance with such a meeting (or for a single product, with its falling apart at kT/h). They're forward rates, in the limit of high pressure, with any complex in a steady state. An error of 10 kJ/mol changes one eightfold at 300 °C. The shared entropies' error can be tenfold too, and isn't in the spread."}, "known_errors": ["Against measurements on small molecules, ωB97M-V missed three of our five marks. Its reaction enthalpies are off by 7 kJ/mol on average (8%) in 27 cases with no transition metal, which passed, and by 20 (24%) in 14 with one, which missed. Its 16 rates of abstraction are off threefold on average, which passed. Its 12 other rates are off twentyfold, and their changes between like cases by 106%, which missed. The worst are its only two of transition metals: Ti(NMe2)4 with NH3 is ten million times too slow, for no known reason, and Fe(CO)4 with H2, which changes spin, 20,000 times too fast. Its 20 activation energies are off by 7 kJ/mol (42%), which missed. In that order CCSD(T), which lacks that Ti case, is off by 6%, 16%, elevenfold, eightfold and 21%. Four more cases have no calculated rate. Nearly all the rates are of silanes and germanes, and none is of Mo, W, Ru, Rh or Ir, nor of an exchange between centres, a silylation, an addition to an oxo or a transfer of O.", "In 47 random cases with a rate, most of them small, a separate search from other random starts gave one over ten times higher in 1 (2%), by 300,000 times, and over ten times lower in 2.", "DFT refines only the potential's lowest saddle for a stage, unless that fails. "], "caution": "Some of these results are doubtful; see the notes after them.", "molecules": {"CuI": {"spin": "singlet", "charges_e": ["Cu +0.36"], "dipole_D": 5.15, "symmetry_number": 1}, "CH4": {"spin": "singlet", "reacting_bonds": ["C–H 1.10 Å, order 1.00"], "dipole_D": 0.0, "symmetry_number": 12}, "CuH(CH3)I": {"spin": "triplet", "reacting_bonds": ["Cu–C 2.06 Å, order 0.61", "Cu–H 1.54 Å, order 0.74"], "charges_e": ["Cu +0.37"], "dipole_D": 3.78, "symmetry_number": 1}}, "the_parted_bond_in_the_product": "C–H 3.36 Å, order 0.00", "reaction_enthalpy_at_298_K_kJ_mol": {"ωB97M-V": 272.5, "PW6B95-D3(BJ)": 257.6, "PBE0-D3(BJ)": 242.3, "r²SCAN-D4": 183.4, "CCSD(T)": 272.0, "range": "89.1 kJ/mol, 36% of their mean size", "signs": "agree"}, "of_which_zero_point_kJ_mol": -16.8, "reaction_entropy_at_298_K_J_mol_K": -79.6, "ωB97M-V_reaction_free_energy_at_1_bar_kJ_mol": {"100 °C": 302.7, "200 °C": 310.9, "300 °C": 318.8, "400 °C": 326.4}, "paths": [{"whole_spin": "singlet", "tries": 240, "path": "None was found, which doesn't show that the reaction is slow.", "lowest_complexes_found": [{"what": "an intermediate with both the old and the new bonds", "enthalpy_over_the_free_reactants_at_298_K_kJ_mol": {"ωB97M-V": -52.6, "PW6B95-D3(BJ)": -51.0, "PBE0-D3(BJ)": -56.9, "r²SCAN-D4": -73.2, "range": "22.2 kJ/mol, 38% of their mean size", "signs": "agree"}, "entropy_at_298_K_J_mol_K": -111.5, "parting": ["C–H 1.12 Å, order 0.84"], "forming": ["Cu–C 2.23 Å, order 0.32", "Cu–H 1.90 Å, order 0.15"], "other_bonds_between_the_two": ["Cu–H 1.91 Å, order 0.15"], "charge_on_the_first_reactants_atoms_e": -0.11}]}, {"whole_spin": "triplet", "tries": 192, "path": "The lowest found. A lower one may exist.", "stages": [{"saddle_between": "the reactants' complex and the product, by descents in DFT", "imaginary_mode_cm-1": "1315i", "enthalpy_over_the_free_reactants_at_298_K_kJ_mol": {"ωB97M-V": 366.5, "PW6B95-D3(BJ)": 346.7, "PBE0-D3(BJ)": 328.2, "r²SCAN-D4": 276.2, "CCSD(T)": 357.7, "range": "90.3 kJ/mol, 27% of their mean size", "signs": "agree"}, "of_which_zero_point_kJ_mol": -17.9, "entropy_at_298_K_J_mol_K": -81.3, "parting": ["C–H 1.73 Å, order 0.19"], "forming": ["Cu–C 2.80 Å, order 0.21", "Cu–H 1.52 Å, order 0.80"], "charge_on_the_first_reactants_atoms_e": 0.09, "spin_on_them": 1.19, "structure_Å": "Cu 0.00 0.00 0.00; I -1.48 -1.36 -1.33; C -1.55 -0.50 2.29; H -2.45 -0.10 1.82; H -0.19 0.24 1.49; H -1.22 -0.02 3.21; H -1.40 -1.58 2.22"}]}], "rates": {"whole_spin": "triplet", "caution": "The singlet path has no rate, and may lie lower, so the real rate may be far higher than the one given.", "°C": [100, 200, 300, 400], "log10_rate_constant_cm3_per_molecule_and_s": {"ωB97M-V": [-61.4, -50.7, -43.6, -38.5], "PW6B95-D3(BJ)": [-58.7, -48.5, -41.8, -37.0], "PBE0-D3(BJ)": [-56.1, -46.5, -40.1, -35.6], "r²SCAN-D4": [-48.8, -40.7, -35.4, -31.5], "CCSD(T)": [-60.2, -49.7, -42.8, -37.9], "range": [12.6, 10.0, 8.2, 7.0]}, "ωB97M-V_log10_chance_per_collision": [-52.2, -41.5, -34.4, -29.4], "ωB97M-V_limited_at_300_°C_by": "a saddle", "ωB97M-V_tunnelling_factor_at_the_highest_saddle": [3.8, 2.1, 1.6, 1.4]}, "doubts": ["A single product has to lose its energy in collisions, so at a reactor's low pressure the rate can be far lower, or the product may fall apart in another way.", "The singlet path has no rate, and may lie lower, so the real rate may be far higher than the one given.", "Some of these results are doubtful; see the notes after them."], "notes_on_the_results": {"caution": ["No singlet minimum was found for CuH(CH3)I. In ωB97X-D3(BJ) every such start rearranged, the best to a form at least 346 kJ/mol lower, in which a new C–H bond has formed. So the values below are for a high-lying triplet, and not for what the pair would really form."], "doubts": ["CCSD(T) is unsure for CuH(CH3)I, whose T1 diagnostic is 0.077.", "In ωB97X-D3(BJ) CuH(CH3)I has a singlet form at least 346 kJ/mol lower, in which a new C–H bond has formed, so it may not last.", "CCSD(T) is unsure for the triplet saddle, whose T1 diagnostic is 0.058.", "The rate is the triplet path's, which the reactants in their lowest spins can reach only by a change of spin. That crossing wasn't calculated, and can make it far slower."]}, "run_times": ["search over shapes, conformers and spins, with the learned potential OrbMol-v2, 3 runs (2 to 7 atoms): 9 to 21 s each on 4 vCPUs (AMD EPYC, Intel Xeon).", "ωB97X-D3(BJ) relaxations and vibrations, and single points in four functionals, in PySCF, 2 runs (2 to 7 atoms): 67 to 564 s each on 16 vCPUs (AMD EPYC, Intel Xeon).", "ωB97X-D3(BJ) relaxations and vibrations, and single points in four functionals, in PySCF (5 atoms): 15 s on 4 vCPUs (AMD EPYC).", "search for a reaction's path, with the learned potential OrbMol-v2, 4 runs (7 atoms): 95 to 160 s each on 16 vCPUs (Intel Xeon).", "ωB97X-D3(BJ) relaxation of a complex, its vibrations, and single points in four functionals, in PySCF (7 atoms): 481 s on 4 vCPUs (Intel Xeon).", "ωB97X-D3(BJ) saddle search and vibrations, and single points in four functionals, in PySCF (7 atoms): 1,623 s on 4 vCPUs (Intel Xeon).", "CCSD(T) in a triple-zeta basis, and MP2 in that and a quadruple-zeta one, in PySCF, 2 runs (7 atoms): 917 to 1,800 s each on 16 vCPUs (AMD EPYC, Intel Xeon).", "CCSD(T) in a triple-zeta basis, and MP2 in that and a quadruple-zeta one, in PySCF, 2 runs (2 to 5 atoms): 7 to 81 s each on 4 vCPUs (AMD EPYC)."]}